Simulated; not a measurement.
{"series": "Wet etching by OH⁻, with 3 further water molecules: Si(GeH₃)–GeH₃, with OH or F on the centre", "what_changes": "the number of F groups on the centre", "about": "These values are gathered from the members' own records, and the series may have further members that aren't given here. A pair of members is compared in the methods that have both. The methods disagree on it if two put it in opposite orders, each by more than any stated margin, and it's otherwise too close to tell if one is within that margin. Signs are counted likewise. A percentage is null where the mean size is within the margin. Agreement between methods doesn't show that they're right.", "quantities": [{"quantity": "the free-energy barrier at 25 °C, in kJ/mol, as the largest rise from the separate reactants, their complex or an intermediate", "methods_and_checks": ["Each cluster is a free molecule, whose name gives the bond that breaks after a dash, or as atoms 1 and 2 of its SMILES, and one step's rate isn't a film's etch rate. The functionals' values are def2-TZVPD single points by PySCF 2.15.1, in SMD water unless another continuum is named, on B3LYP-D4's structures, which a learned potential proposed, and with B3LYP-D4's vibrations. Any CCSD(T) is Psi4 1.11's DLPNO, with MP2's correction to the basis limit and ωB97M-V's solvation. The separate reactants are the cluster alone, and the etchant with its waters, each at 1 mol/L but for water, which is pure. Every method's barrier is along the path whose top is the lowest found by ωB97M-V, though it may start from a minimum beside that path, and every method's highest free energy is on that same path, which needn't be the lowest by the other methods. These calculations missed their check against measurements. ωB97M-V's barriers are 13 kJ/mol (17%) off on average for molecules in water, and order 49 of 53 clearly different pairs rightly, but its differences are about as far off as the measured ones are large. Against films' etch rates it's 27 kJ/mol (30%) off for Si, Ge and their compounds, and 44 (54%) too low for metals' oxides. It orders only 24 of 35 clear pairs of films rightly, and wrongly makes nitride faster than silica in dilute HF, and Ge slower than Si in H₂O₂.", "Water's own path also runs in such a bath, so a barrier above water's doesn't mean that this etchant slows the step."], "members": [{"member": "Si(GeH₃)(OH)₂–GeH₃", "note": "Associative.", "ωB97M-V": 49.2, "PBE0-D3(BJ)": 56.4, "r²SCAN-D4": 52.0, "LC-ωPBE-D3(BJ)": 52.6, "CCSD(T)": 55.8, "ωB97M-V in C-PCM": 44.4}, {"member": "Si(GeH₃)(OH)F–GeH₃", "note": "Associative.", "ωB97M-V": 43.4, "PBE0-D3(BJ)": 43.0, "r²SCAN-D4": 39.5, "LC-ωPBE-D3(BJ)": 41.9, "ωB97M-V in C-PCM": 41.1}, {"member": "Si(GeH₃)F₂–GeH₃", "note": "Associative. Its record lists a doubt.", "ωB97M-V": 39.2, "PBE0-D3(BJ)": 43.9, "r²SCAN-D4": 37.9, "LC-ωPBE-D3(BJ)": 44.8, "ωB97M-V in C-PCM": 39.1}], "agreement": {"margin": 4.0, "all methods": {"on_each_member's_sign": {"agree": 3, "disagree": 0}, "on_each_pair's_order": {"agree": 1, "disagree": 0, "too_close_to_tell": 2}}, "PBE0-D3(BJ) against ωB97M-V": {"on_each_member's_sign": {"agree": 3, "disagree": 0}, "on_each_pair's_order": {"agree": 2, "disagree": 0, "too_close_to_tell": 1}, "mean_difference": 3.83, "mean_absolute_difference_as_percent_of_the_mean_size": 9.3, "mean_absolute_difference_in_changes_between_members_as_percent_of_their_mean_size": 76.0}, "r²SCAN-D4 against ωB97M-V": {"on_each_member's_sign": {"agree": 3, "disagree": 0}, "on_each_pair's_order": {"agree": 2, "disagree": 0, "too_close_to_tell": 1}, "mean_difference": -0.8, "mean_absolute_difference_as_percent_of_the_mean_size": 6.1, "mean_absolute_difference_in_changes_between_members_as_percent_of_their_mean_size": 67.0}, "LC-ωPBE-D3(BJ) against ωB97M-V": {"on_each_member's_sign": {"agree": 3, "disagree": 0}, "on_each_pair's_order": {"agree": 2, "disagree": 0, "too_close_to_tell": 1}, "mean_difference": 2.5, "mean_absolute_difference_as_percent_of_the_mean_size": 8.0, "mean_absolute_difference_in_changes_between_members_as_percent_of_their_mean_size": 71.0}, "ωB97M-V in C-PCM against ωB97M-V": {"on_each_member's_sign": {"agree": 3, "disagree": 0}, "on_each_pair's_order": {"agree": 1, "disagree": 0, "too_close_to_tell": 2}, "mean_difference": -2.4, "mean_absolute_difference_as_percent_of_the_mean_size": 5.5, "mean_absolute_difference_in_changes_between_members_as_percent_of_their_mean_size": 47.0}}}, {"quantity": "the path's highest free energy above the separate reactants at 25 °C, in kJ/mol", "methods_and_checks": ["Each cluster is a free molecule, whose name gives the bond that breaks after a dash, or as atoms 1 and 2 of its SMILES, and one step's rate isn't a film's etch rate. The functionals' values are def2-TZVPD single points by PySCF 2.15.1, in SMD water unless another continuum is named, on B3LYP-D4's structures, which a learned potential proposed, and with B3LYP-D4's vibrations. Any CCSD(T) is Psi4 1.11's DLPNO, with MP2's correction to the basis limit and ωB97M-V's solvation. The separate reactants are the cluster alone, and the etchant with its waters, each at 1 mol/L but for water, which is pure. Every method's barrier is along the path whose top is the lowest found by ωB97M-V, though it may start from a minimum beside that path, and every method's highest free energy is on that same path, which needn't be the lowest by the other methods. These calculations missed their check against measurements. ωB97M-V's barriers are 13 kJ/mol (17%) off on average for molecules in water, and order 49 of 53 clearly different pairs rightly, but its differences are about as far off as the measured ones are large. Against films' etch rates it's 27 kJ/mol (30%) off for Si, Ge and their compounds, and 44 (54%) too low for metals' oxides. It orders only 24 of 35 clear pairs of films rightly, and wrongly makes nitride faster than silica in dilute HF, and Ge slower than Si in H₂O₂.", "Water's own path also runs in such a bath, so a barrier above water's doesn't mean that this etchant slows the step."], "members": [{"member": "Si(GeH₃)(OH)₂–GeH₃", "ωB97M-V": 37.7, "PBE0-D3(BJ)": 41.6, "r²SCAN-D4": 31.5, "LC-ωPBE-D3(BJ)": 48.3, "CCSD(T)": 42.8, "ωB97M-V in C-PCM": 26.1}, {"member": "Si(GeH₃)(OH)F–GeH₃", "ωB97M-V": 22.3, "PBE0-D3(BJ)": 22.3, "r²SCAN-D4": 12.8, "LC-ωPBE-D3(BJ)": 27.1, "ωB97M-V in C-PCM": 11.5}, {"member": "Si(GeH₃)F₂–GeH₃", "ωB97M-V": 39.2, "PBE0-D3(BJ)": 43.9, "r²SCAN-D4": 37.9, "LC-ωPBE-D3(BJ)": 44.5, "ωB97M-V in C-PCM": 39.1}], "agreement": {"margin": 4.0, "all methods": {"on_each_member's_sign": {"agree": 3, "disagree": 0}, "on_each_pair's_order": {"agree": 2, "disagree": 0, "too_close_to_tell": 1}}, "PBE0-D3(BJ) against ωB97M-V": {"on_each_member's_sign": {"agree": 3, "disagree": 0}, "on_each_pair's_order": {"agree": 2, "disagree": 0, "too_close_to_tell": 1}, "mean_difference": 2.87, "mean_absolute_difference_as_percent_of_the_mean_size": 8.7, "mean_absolute_difference_in_changes_between_members_as_percent_of_their_mean_size": 27.8}, "r²SCAN-D4 against ωB97M-V": {"on_each_member's_sign": {"agree": 3, "disagree": 0}, "on_each_pair's_order": {"agree": 2, "disagree": 0, "too_close_to_tell": 1}, "mean_difference": -5.67, "mean_absolute_difference_as_percent_of_the_mean_size": 17.1, "mean_absolute_difference_in_changes_between_members_as_percent_of_their_mean_size": 48.5}, "LC-ωPBE-D3(BJ) against ωB97M-V": {"on_each_member's_sign": {"agree": 3, "disagree": 0}, "on_each_pair's_order": {"agree": 2, "disagree": 0, "too_close_to_tell": 1}, "mean_difference": 6.9, "mean_absolute_difference_as_percent_of_the_mean_size": 20.9, "mean_absolute_difference_in_changes_between_members_as_percent_of_their_mean_size": 34.3}, "ωB97M-V in C-PCM against ωB97M-V": {"on_each_member's_sign": {"agree": 3, "disagree": 0}, "on_each_pair's_order": {"agree": 2, "disagree": 0, "too_close_to_tell": 1}, "mean_difference": -7.5, "mean_absolute_difference_as_percent_of_the_mean_size": 22.7, "mean_absolute_difference_in_changes_between_members_as_percent_of_their_mean_size": 68.0}}}]}